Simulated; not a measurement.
{"material": "Pna2₁ BiInO₃(010) on F-43m CdS(110)", "family": "junctions of semiconductors and insulators", "design": {"substrate": "CdS F-43m", "film": "BiInO3", "fit": 1}, "method": "One abrupt interface between two stoichiometric slabs in vacuum, at 0 K, with the film strained to the substrate. Indices are on the axes of each space group's standard setting. Each crystal was relaxed beforehand in r²SCAN+rVV10 in VASP. The learned potential PET-MAD ranked its faces and endings, and with D3 chose the arrangement, and but for magnetic metals and some other magnets set the film's thinning and inner displacements and each slab's far face, which DFT holds as they are. r²SCAN+rVV10 in our DFT code (PAW, 480 eV, dipole correction) relaxed up to 6 Å on each side of the interface, and the same atoms of each slab alone, for up to three pairs of endings. The values are those of the pair with the highest work of separation less the cost of its two cuts, which is the potential's less what the bare slabs gain in DFT. Band edges are those of the unstrained bulk crystals in HSE06, plus any spin–orbit shift, lined up by the atoms' potentials in each slab's middle, and followed to the interface along any field there. The spin–orbit shifts of BiInO₃ are HSE06's own, on that build. They're how far the whole zone's edges move, against the mean potential, when the coupling is turned on. The spin–orbit shifts of CdS are from r²SCAN in VASP.", "check_against_measurements": {"summary": "The valence offsets were compared with published measurements on 103 pairs, whatever face was measured, and the conduction offsets on 40, many of them derived from measured gaps. They were 0.91 and 0.93 eV off (root mean square). Half of the valence offsets were within 0.38 eV, but 19 missed by over 1 eV, and the worst by 3.9 eV. Sorted afterwards, those with a face that is said to be made neutral by a partly filled plane, or with a warning of a field, did no better than predicting no change, and those with a gap of over 6 eV were about 1.2 eV off. The work and the dipole are unchecked. About a fifth of the library was added after this comparison: most of its magnets, ordered alloys and semimetals, every crystal of over 24 atoms, and those with Pr, Nd or a noble gas.", "properties": {"valence offset": {"bar": "missed, with a mean error in a change of 0.92 eV, against a bar of 0.35 and 1.76 for predicting no change", "least_change_taken_as_resolved": "0.95 eV"}, "conduction offset": {"bar": "missed, with a mean error in a change of 0.70 eV, against a bar of 0.35 and 1.42 for predicting no change", "least_change_taken_as_resolved": "0.95 eV"}}}, "known_limit": "Our DFT code often warns that a k-mesh, which is shifted off Γ, lacks the crystal's symmetry. For 107 bulk crystals with that warning, the HSE06 gaps were within 0.1 eV of VASP's. Its effect on the slabs is untested.", "warnings": ["Nothing tests how far the two crystals would react in time, or whether this interface could be grown. Other faces, endings or oxygen contents can give very different values."], "caution": "Some of these results are doubtful; see the notes after them.", "substrate": {"formula": "CdS", "space_group": "F-43m", "lattice_lengths_A": [5.862, 5.862, 5.862], "face": "(110)", "cells_in_the_ending": 1, "outer_planes_before_relaxing": "CdS, CdS at 2.1 Å", "on_the_relaxed_bare_face": "each element's outermost atom lies at a depth of 0.0 Å for S and 0.7 Å for Cd", "hse06_gap_eV": 2.11, "r2scan_rvv10_gap_without_spin_orbit_coupling_eV": 1.5, "spin_orbit_coupling_included": true, "bare_ionisation_energy_eV": 6.69, "bare_electron_affinity_eV": 4.58}, "film": {"formula": "BiInO3", "space_group": "Pna2_1", "lattice_lengths_A": [5.972, 5.618, 8.322], "face": "(010)", "cells_in_the_ending": 1, "outer_planes_before_relaxing": "O₂, O at 0.5 Å, Bi₂In₂ at 1.1 Å, O₂ at 1.9 Å", "on_the_relaxed_bare_face": "each element's outermost atom lies at a depth of 0.0 Å for O, 0.4 Å for Bi and 1.2 Å for In", "note": "The lattice lengths are the unstrained crystal's, and the bare levels the strained film's.", "hse06_gap_eV": 3.68, "r2scan_rvv10_gap_without_spin_orbit_coupling_eV": 3.42, "spin_orbit_coupling_included": true, "bare_ionisation_energy_eV": 5.97, "bare_electron_affinity_eV": 2.29}, "fit": "1 cell of BiInO₃(010) on 2 of CdS(110), with [100] along [001], in 48.6 Å² and 114 atoms; the film is strained by −0.4% and −1.8% in the plane and +1.2% along its normal", "values": {"valence_offset_eV": -0.35, "conduction_offset_eV": 1.21, "work_of_separation_J_per_m2": 1.15, "shortest_distance_across_A": 2.2, "interface_dipole_eV": -1.08, "alignment": "straddling (type I), with the lower conduction edge in CdS and the higher valence edge in CdS"}, "standard_errors": {}, "definitions": {"valence_offset_eV": "The film's valence edge less the substrate's.", "conduction_offset_eV": "The film's conduction edge less the substrate's.", "work_of_separation_J_per_m2": "The energy to part the interface into two relaxed slabs, with the film still strained.", "shortest_distance_across_A": "The shortest distance between an atom of the substrate and one of the film.", "interface_dipole_eV": "How far joining raises the film's levels against the substrate's, from where a common vacuum level puts them."}, "search": ["the learned potential PET-MAD, with D3's dispersion, relaxed 32 placings, and has a work of separation of 1.14 J/m² for this one", "CdS ends, before relaxing and in one cell of its face, in CdS, CdS at 2.1 Å", "BiInO₃ ends, before relaxing and in one cell of its face, in O₂, O at 0.5 Å, Bi₂In₂ at 1.1 Å, O₂ at 1.9 Å"], "other_endings": [], "bonding": "shortest distance across 2.20 Å (O–Cd, the film's atom first); contacts within 1.17 times their covalent radii and 0.7 Å of both atoms' shortest: O–Cd 4.1 per nm² at 2.20–2.22 Å, In–S 4.1 per nm² at 2.71–2.83 Å", "structure": {"cell_A": [[0.0, 5.862, 0.0], [-8.29, 0.0, 0.0], [0.0, 0.0, 56.0]], "symbols": "Cd S Cd S Cd S Cd S Cd S Cd S Cd S Cd S Cd S Cd S Cd S Cd S Cd S Cd S Cd S Cd S Cd S Cd S Cd S Cd S Cd S Cd S O O O Bi In In Bi O O O O O O Bi In In Bi O O O O O O Bi In In Bi O O O O O O Bi In In Bi O O O O O O Bi In In Bi O O O O O O Bi In In Bi O O O O O O Bi In In Bi O O O", "substrate_atoms": 44, "positions_from_the_learned_potential_A": [[-4.14, 0.44, 8.07], [-2.06, 1.59, 7.42], [-2.07, 2.96, 9.52], [-4.14, 4.42, 9.69], [-4.14, 0.05, 11.76], [-2.07, 1.51, 11.66], [-2.07, 2.93, 13.77], [-4.15, 4.4, 13.77], [-4.15, 0.0, 15.84], [-2.07, 1.47, 15.84], [-2.07, 2.93, 17.91], [-4.15, 4.4, 17.91], [-4.15, 0.0, 19.98], [-2.07, 1.47, 19.98], [-2.07, 2.93, 22.06], [-4.15, 4.4, 22.06], [-4.16, 5.85, 24.12], [-2.09, 1.46, 24.12], [-2.04, 2.99, 26.13], [-4.14, 4.4, 26.23], [-4.03, 0.3, 27.99], [-1.96, 1.69, 28.26], [-8.28, 0.44, 8.07], [-6.21, 1.59, 7.42], [-6.21, 2.96, 9.52], [-8.28, 4.42, 9.69], [-8.29, 0.05, 11.76], [-6.21, 1.51, 11.66], [-6.22, 2.93, 13.77], [0.0, 4.4, 13.77], [0.0, 0.0, 15.84], [-6.22, 1.47, 15.84], [-6.22, 2.93, 17.91], [0.0, 4.4, 17.91], [0.0, 0.0, 19.98], [-6.22, 1.47, 19.98], [-6.22, 2.93, 22.06], [0.0, 4.4, 22.06], [-8.25, 0.09, 24.05], [-6.18, 1.51, 24.17], [-6.21, 2.95, 26.29], [-8.25, 4.38, 26.04], [-0.07, 5.81, 28.06], [-6.3, 1.44, 28.33], [-5.54, 1.78, 48.58], [-2.33, 2.11, 48.42], [-8.23, 0.57, 48.08], [-0.28, 2.76, 47.86], [-6.2, 0.2, 47.49], [-2.01, 0.27, 47.45], [-4.25, 3.22, 47.89], [-4.01, 5.75, 46.86], [-6.41, 4.07, 46.86], [-1.34, 4.37, 46.58], [-1.12, 1.68, 45.97], [-6.24, 1.16, 45.57], [-3.99, 2.89, 45.7], [-4.21, 0.61, 44.79], [-2.0, 3.27, 44.87], [-6.1, 3.22, 44.92], [-0.01, 5.82, 44.81], [-8.08, 3.56, 44.15], [-2.07, 5.23, 43.94], [-5.43, 4.91, 43.73], [-5.44, 2.05, 43.15], [-2.04, 2.31, 42.93], [-8.11, 0.6, 42.67], [-0.09, 2.92, 42.03], [-6.09, 0.34, 42.02], [-1.95, 0.33, 42.02], [-4.23, 3.6, 42.0], [-3.96, 0.07, 41.37], [-6.18, 4.22, 41.1], [-1.31, 4.47, 40.89], [-1.31, 1.54, 40.3], [-6.18, 1.29, 40.09], [-3.96, 3.0, 39.82], [-4.23, 0.66, 39.19], [-1.95, 3.26, 39.18], [-6.09, 3.27, 39.18], [-0.09, 5.85, 39.17], [-8.1, 3.53, 38.53], [-2.04, 5.24, 38.26], [-5.44, 4.98, 38.05], [-5.44, 2.05, 37.46], [-2.04, 2.31, 37.25], [-8.11, 0.6, 36.98], [-0.09, 2.92, 36.35], [-6.09, 0.34, 36.33], [-1.95, 0.33, 36.34], [-4.23, 3.6, 36.32], [-3.96, 0.07, 35.69], [-6.18, 4.22, 35.42], [-1.31, 4.47, 35.21], [-1.29, 1.6, 34.62], [-6.22, 1.28, 34.41], [-3.95, 2.94, 34.2], [-4.17, 0.69, 33.53], [-1.97, 3.31, 33.45], [-6.14, 3.25, 33.5], [-0.07, 0.05, 33.54], [-8.12, 3.61, 32.69], [-2.07, 5.36, 32.71], [-5.26, 4.79, 32.31], [-5.47, 2.05, 31.82], [-2.38, 2.46, 31.56], [-8.15, 0.77, 31.47], [-0.04, 3.21, 30.49], [-6.16, 0.35, 30.78], [-2.02, 0.49, 30.8], [-4.44, 3.57, 30.53], [-4.01, 5.8, 30.2], [-6.51, 4.34, 29.91], [-1.18, 4.8, 29.68]], "relaxed_positions_A": [[-4.14, 0.44, 8.07], [-2.06, 1.59, 7.42], [-2.07, 2.96, 9.52], [-4.14, 4.42, 9.69], [-4.14, 0.05, 11.76], [-2.07, 1.51, 11.66], [-2.07, 2.93, 13.77], [-4.15, 4.4, 13.77], [-4.15, 0.0, 15.84], [-2.07, 1.47, 15.84], [-2.07, 2.93, 17.91], [-4.15, 4.4, 17.91], [-4.15, 0.0, 19.98], [-2.07, 1.47, 19.98], [-2.07, 2.93, 22.06], [-4.15, 4.4, 22.06], [-4.16, 5.85, 24.12], [-2.09, 1.46, 24.11], [-2.04, 2.99, 26.13], [-4.14, 4.4, 26.21], [-4.03, 0.28, 28.01], [-1.96, 1.68, 28.26], [-8.28, 0.44, 8.07], [-6.21, 1.59, 7.42], [-6.21, 2.96, 9.52], [-8.28, 4.42, 9.69], [-8.29, 0.05, 11.76], [-6.21, 1.51, 11.66], [-6.22, 2.93, 13.77], [0.0, 4.4, 13.77], [0.0, 0.0, 15.84], [-6.22, 1.47, 15.84], [-6.22, 2.93, 17.91], [0.0, 4.4, 17.91], [0.0, 0.0, 19.98], [-6.22, 1.47, 19.98], [-6.22, 2.93, 22.06], [0.0, 4.4, 22.06], [-8.25, 0.09, 24.05], [-6.18, 1.51, 24.16], [-6.21, 2.95, 26.29], [-8.25, 4.39, 26.03], [-0.07, 5.8, 28.07], [-6.3, 1.43, 28.32], [-5.54, 1.77, 48.59], [-2.33, 2.1, 48.43], [-8.24, 0.57, 48.09], [-0.28, 2.76, 47.87], [-6.21, 0.2, 47.51], [-2.02, 0.27, 47.46], [-4.25, 3.21, 47.91], [-4.01, 5.74, 46.87], [-6.42, 4.07, 46.87], [-1.34, 4.36, 46.59], [-1.13, 1.68, 45.98], [-6.24, 1.16, 45.58], [-3.99, 2.88, 45.72], [-4.22, 0.61, 44.8], [-2.01, 3.26, 44.88], [-6.11, 3.22, 44.93], [-0.01, 5.81, 44.82], [-8.09, 3.55, 44.16], [-2.07, 5.22, 43.95], [-5.43, 4.91, 43.74], [-5.44, 2.04, 43.16], [-2.04, 2.31, 42.94], [-8.11, 0.59, 42.68], [-0.1, 2.91, 42.04], [-6.1, 0.34, 42.03], [-1.96, 0.32, 42.03], [-4.23, 3.59, 42.02], [-3.96, 0.07, 41.39], [-6.19, 4.22, 41.12], [-1.31, 4.47, 40.9], [-1.32, 1.53, 40.31], [-6.19, 1.29, 40.1], [-3.96, 3.0, 39.83], [-4.23, 0.66, 39.2], [-1.96, 3.25, 39.19], [-6.1, 3.27, 39.19], [-0.1, 5.85, 39.18], [-8.11, 3.53, 38.54], [-2.04, 5.24, 38.28], [-5.44, 4.97, 38.06], [-5.44, 2.04, 37.47], [-2.04, 2.31, 37.26], [-8.11, 0.59, 37.0], [-0.1, 2.91, 36.36], [-6.1, 0.34, 36.35], [-1.96, 0.32, 36.35], [-4.23, 3.59, 36.33], [-3.96, 0.07, 35.7], [-6.19, 4.22, 35.43], [-1.31, 4.47, 35.22], [-1.3, 1.6, 34.62], [-6.21, 1.28, 34.42], [-3.96, 2.93, 34.2], [-4.17, 0.69, 33.56], [-1.97, 3.31, 33.46], [-6.14, 3.25, 33.52], [-0.08, 0.05, 33.55], [-8.12, 3.61, 32.7], [-2.07, 5.35, 32.72], [-5.26, 4.78, 32.32], [-5.48, 2.05, 31.83], [-2.37, 2.45, 31.57], [-8.15, 0.76, 31.48], [-0.04, 3.21, 30.51], [-6.16, 0.35, 30.8], [-2.02, 0.48, 30.82], [-4.44, 3.56, 30.56], [-4.02, 5.8, 30.2], [-6.5, 4.33, 29.92], [-1.18, 4.8, 29.69]], "largest_force_eV_per_A": 0.069}, "notes_on_the_results": {"warnings": ["The comparison with measurements had no search of the whole zone, and took every spin–orbit shift from r²SCAN, so it doesn't test how the edges of BiInO₃ are found here."]}, "run_times": ["structure search with the learned potential PET-MAD and D3 (114 atoms): 321 s on 16 vCPUs (AMD EPYC).", "r²SCAN+rVV10 potentials and edges of a bulk crystal in our DFT code, 2 runs (2 to 20 atoms): 10 to 13 s each on 16 vCPUs (AMD EPYC, Intel Xeon).", "HSE06 band edges of a bulk crystal in our DFT code (2 atoms): 7 s on 16 vCPUs (Intel Xeon).", "HSE06 band edges of a bulk crystal in our DFT code (20 atoms): 13 s on 60 vCPUs (AMD EPYC).", "r²SCAN+rVV10 relaxation of a slab in our DFT code, 3 runs (44 to 114 atoms): 21 to 561 s each on 16 vCPUs (AMD EPYC, Intel Xeon).", "r²SCAN+rVV10 single point of a slab in our DFT code, 3 runs (44 to 114 atoms): 29 to 432 s each on 16 vCPUs (AMD EPYC, Intel Xeon).", "HSE06 band edges of CdS, at listed points and over the zone, in our DFT code (2 atoms): 10 s on 16 vCPUs (AMD EPYC).", "HSE06 band edges of BiInO₃, at listed points and over the zone, in our DFT code (20 atoms): 39 s on 16 vCPUs (Intel Xeon).", "HSE06 band edges of BiInO₃ over the zone, without and with spin–orbit coupling, each started from r²SCAN, in our DFT code (20 atoms): 426 s on 16 vCPUs (Intel Xeon)."]}